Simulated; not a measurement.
{"material": "P4/nmm CuMnAs(001) on I4/mmm BaO₂(001)", "family": "metals on semiconductors and insulators", "design": {"substrate": "BaO2", "film": "CuMnAs", "fit": 1}, "method": "One abrupt interface between two stoichiometric slabs in vacuum, at 0 K, with the film strained to the substrate. Indices are on the axes of each space group's standard setting. Each crystal was relaxed beforehand in r²SCAN+rVV10 in VASP. The learned potential PET-MAD ranked its faces and endings, and with D3 chose the arrangement, and but for magnetic metals and some other magnets set the film's thinning and inner displacements and each slab's far face, which DFT holds as they are. r²SCAN+rVV10 in our DFT code (PAW, 480 eV, dipole correction) relaxed up to 6 Å on each side of the interface, and the same atoms of each slab alone, for up to three pairs of endings. The values are those of the pair with the highest work of separation less the cost of its two cuts, which is the potential's less what the bare slabs gain in DFT. Band edges are those of the unstrained bulk crystals in HSE06, plus any spin–orbit shift from r²SCAN in VASP, lined up by the atoms' potentials in each slab's middle, and followed to the interface along any field there.", "check_against_measurements": {"summary": "The barriers were compared with published measurements on 249 pairs, whatever face was measured and with a pair's two barriers related by its measured gap, and were 0.45 eV off for electrons and 0.53 for holes (root mean square), with the largest misses on wide gaps. Their differences between two substrates under one metal beat predicting none, though for electrons only narrowly without the gaps of over 5 eV, but those between two metals on one substrate didn't: they were 0.44 eV off against 0.38, though 70% of those measured at 0.2 eV or more had the right sign. The works were compared with those of 62 pairs, mostly from liquid drops on ceramics or glass and then raised by 28% (the median by which the solid metals' calculated surface energies exceed their liquids' measured surface tensions), and were 0.76 J/m² too high on average, most of all on nitrides, SiC and diamond, and their differences were worse than predicting none (1.04 against 0.54 J/m²). The dipole is unchecked. Where two metals' barriers were calculated to differ by 0.65 eV or more, the measured difference was typically a third of that, so a ranking of metals is the calculation's, and may not hold in real contacts. The 25 electron barriers that were calculated at 0.6 eV or less, with 1.5 eV or more for holes, were 0.5 eV too low on average. About a fifth of the library was added after this comparison: most of its magnets, ordered alloys and semimetals, every crystal of over 24 atoms, and those with Pr, Nd or a noble gas. Eleven electron barriers with those metals, seven of them Cr's, were then 0.77 eV off, or 0.43 without Cr on BN, which was 2.2 eV too low. Three more were stopped unfinished.", "properties": {"electron barrier": {"bar": "missed, with an error in a change of substrate of 0.63 eV, against a bar of 0.40 and 1.31 for predicting no change", "least_change_taken_as_resolved": "0.65 eV"}, "hole barrier": {"bar": "missed, with an error in a change of substrate of 0.80 eV, against a bar of 0.40 and 1.71 for predicting no change", "least_change_taken_as_resolved": "0.8 eV"}}, "failed": {"a barrier's change between two metals on one substrate": "an error of 0.44 eV, against a bar of 0.40 and 0.38 for predicting no change", "work of separation": "an error in a change of 1.04 J/m², against a bar of 0.45 and 0.54 for predicting no change"}}, "known_limit": "Against measurements of liquid metals on crystals with a gap, this method's works of separation did worse than predicting no change. They are those of ideal, clean faces, and can be many times the measured ones, above all on diamond, SiC and nitrides. Our DFT code often warns that a k-mesh, which is shifted off Γ, lacks the crystal's symmetry. For 107 bulk crystals with that warning, the HSE06 gaps were within 0.1 eV of VASP's. Its effect on the slabs is untested.", "warnings": ["r²SCAN often makes a magnetic metal's moments too large, as it may CuMnAs's.", "Nothing tests how far the two crystals would react in time, or whether this interface could be grown. Other faces, endings or oxygen contents can give very different values."], "caution": "Some of these results are doubtful; see the notes after them.", "substrate": {"formula": "BaO2", "space_group": "I4/mmm", "lattice_lengths_A": [3.79, 3.79, 6.813], "face": "(001)", "cells_in_the_ending": 1, "outer_planes_before_relaxing": "O, Ba at 0.7 Å, O at 1.5 Å", "on_the_relaxed_bare_face": "each element's outermost atom lies at a depth of 0.0 Å for O and 0.8 Å for Ba", "hse06_gap_eV": 3.86, "r2scan_rvv10_gap_without_spin_orbit_coupling_eV": 2.68, "spin_orbit_coupling_included": true, "bare_ionisation_energy_eV": 5.54, "bare_electron_affinity_eV": 1.68}, "film": {"formula": "CuMnAs", "space_group": "P4/nmm", "lattice_lengths_A": [3.777, 3.777, 6.269], "face": "(001)", "cells_in_the_ending": 1, "outer_planes_before_relaxing": "Cu₂, As at 1.7 Å, Mn at 2.1 Å", "on_the_relaxed_bare_face": "each element's outermost atom lies at a depth of 0.0 Å for Cu, 1.5 Å for As and 1.9 Å for Mn", "space_group_note": "The group is that without the spins. The cell was relaxed in a magnetic order of lower symmetry.", "note": "The lattice lengths are the unstrained crystal's, and the bare levels the strained film's.", "bare_work_function_eV": 4.66}, "fit": "1 cell of CuMnAs(001) on 1 of BaO₂(001), with [010] along [100], in 14.4 Å² and 30 atoms; the film is strained by +0.4% and +0.4% in the plane and −0.4% along its normal", "values": {"electron_barrier_eV": 3.12, "hole_barrier_eV": 0.74, "work_of_separation_J_per_m2": 2.39, "shortest_distance_across_A": 2.02, "interface_dipole_eV": -0.15}, "standard_errors": {}, "definitions": {"electron_barrier_eV": "The substrate's conduction edge less the Fermi level.", "hole_barrier_eV": "The Fermi level less the substrate's valence edge.", "work_of_separation_J_per_m2": "The energy to part the interface into two relaxed slabs, with the film still strained.", "shortest_distance_across_A": "The shortest distance between an atom of the substrate and one of the film.", "interface_dipole_eV": "How far joining raises the film's levels against the substrate's, from where a common vacuum level puts them."}, "search": ["the learned potential PET-MAD, with D3's dispersion, relaxed 32 placings of 2 pairs of endings, and has a work of separation of 2.87 J/m² for this one", "BaO₂ ends, before relaxing and in one cell of its face, in O, Ba at 0.7 Å, O at 1.5 Å", "CuMnAs ends, before relaxing and in one cell of its face, in Cu₂, As at 1.7 Å, Mn at 2.1 Å", "the potential has no spin, and was given Ti in place of Mn", "in the search, magnetic CuMnAs kept its bulk's structure throughout"], "other_endings": [], "bonding": "shortest distance across 2.02 Å (Cu–O, the film's atom first); contacts within 1.17 times their covalent radii and 0.7 Å of both atoms' shortest: Cu–O 27.8 per nm² at 2.02 Å", "magnetism": ["bulk CuMnAs is antiferromagnetic, with 4.0 µB on Mn, which came lowest from 8 collinear starts in VASP's r²SCAN before it was relaxed, by 18 meV for each magnetic atom; longer and non-collinear orders weren't tried, and the real crystal's may differ", "in our DFT code's spheres, which differ from VASP's, its magnetic atoms nearest the interface have 4.0 µB on Mn, against 3.9 µB on Mn at the bare face; inside the slab they have 3.9 µB on Mn", "CuMnAs's cells are counted as magnetic ones, and its slab's moments needn't cancel", "with spins started as in the bulk, the joined cell has −0.7 µB, and its parts 0.1"], "moments_of_the_structures_atoms_bohr_magnetons": [-0.0, 0.0, -0.0, -0.0, 0.0, -0.0, -0.0, 0.0, -0.0, -0.0, 0.0, -0.0, -0.01, 0.0, -0.01, -0.22, -0.01, -0.13, -0.1, 3.98, -3.9, 0.03, 0.0, 0.0, -0.02, 3.89, -4.0, 0.01, -0.07, -0.07], "structure": {"cell_A": [[3.79, 0.0, 0.0], [0.0, 3.79, 0.0], [0.0, 0.0, 46.08]], "symbols": "O Ba O O Ba O O Ba O O Ba O O Ba O O Ba O As Mn Mn As Cu Cu As Mn Mn As Cu Cu", "substrate_atoms": 18, "positions_from_the_learned_potential_A": [[3.79, 3.78, 7.1], [1.89, 1.88, 7.86], [3.78, 3.78, 8.59], [1.89, 1.9, 10.49], [3.79, 3.78, 11.24], [1.9, 1.9, 11.97], [3.79, 3.79, 13.89], [1.9, 1.9, 14.64], [0.0, 0.0, 15.38], [1.9, 1.9, 17.3], [0.0, 0.0, 18.04], [1.9, 1.9, 18.79], [3.79, 3.79, 20.7], [1.9, 1.89, 21.59], [0.0, 3.79, 22.15], [1.9, 1.89, 24.25], [3.79, 3.78, 24.71], [0.01, 0.01, 27.43], [0.01, 0.01, 38.98], [1.91, 1.91, 38.51], [0.01, 0.01, 36.51], [1.91, 1.91, 36.04], [1.91, 0.01, 34.39], [0.01, 1.91, 34.39], [0.01, 0.01, 32.74], [1.91, 1.91, 32.27], [0.01, 0.01, 30.26], [1.91, 1.91, 29.79], [1.91, 0.01, 28.14], [0.01, 1.91, 28.14]], "relaxed_positions_A": [[3.79, 3.78, 7.1], [1.89, 1.88, 7.86], [3.78, 3.78, 8.59], [1.89, 1.9, 10.49], [3.79, 3.78, 11.24], [1.9, 1.9, 11.97], [3.79, 3.79, 13.89], [1.9, 1.9, 14.64], [0.0, 0.0, 15.38], [1.9, 1.9, 17.3], [0.0, 0.0, 18.04], [1.9, 1.9, 18.79], [3.79, 3.79, 20.7], [1.9, 1.89, 21.5], [0.0, 3.79, 22.17], [1.9, 1.89, 24.33], [3.79, 3.79, 24.7], [0.01, 0.01, 27.4], [0.01, 0.01, 39.01], [1.91, 1.91, 38.53], [0.01, 0.01, 36.53], [1.91, 1.91, 36.06], [1.91, 0.01, 34.41], [0.01, 1.91, 34.41], [0.01, 0.01, 32.76], [1.91, 1.91, 32.31], [0.01, 0.01, 30.22], [1.91, 1.91, 29.83], [1.91, 0.01, 28.11], [0.01, 1.91, 28.11]], "largest_force_eV_per_A": 0.052}, "notes_on_the_results": {"warnings": ["The slab of BaO₂ carries a field, by which its levels are put 0.17 eV higher at the interface than in its middle. The values are less sure for that.", "The joined cell has rearranged, moving an atom of O in BaO₂ by 3.2 Å, and another search could end elsewhere.", "The crystals have begun to react or mix, and the values include that. These atoms have lost at least half of their shortest bonds to their own crystal, and are bonded to the other: 1 O of BaO₂ (from O to Cu)."]}, "run_times": ["structure search with the learned potential PET-MAD and D3 (30 atoms): 129 s on 16 vCPUs (AMD EPYC).", "r²SCAN+rVV10 potentials and edges of a bulk crystal in our DFT code (3 atoms): 4 s on 16 vCPUs (Intel Xeon).", "HSE06 band edges of a bulk crystal in our DFT code (3 atoms): 8 s on 16 vCPUs (AMD EPYC).", "r²SCAN+rVV10 relaxation of a slab in our DFT code, 3 runs (12 to 30 atoms): 19 to 485 s each on 16 vCPUs (AMD EPYC, Intel Xeon).", "r²SCAN+rVV10 single point of a slab in our DFT code, 3 runs (12 to 30 atoms): 17 to 320 s each on 16 vCPUs (Intel Xeon)."]}